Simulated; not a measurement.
{"series": "Sb clusters on TiN(111), with a full layer of O in the places of the next N", "what_changes": "the number of atoms", "about": "These values are gathered from the members' own records, and the series may have further members that aren't given here. A pair of members is compared in the methods that have both. The methods disagree on it if two put it in opposite orders, each by more than any stated margin, and it's otherwise too close to tell if one is within that margin. Signs are counted likewise. A percentage is null where the mean size is within the margin. Agreement between methods doesn't show that they're right.", "quantities": [{"quantity": "binding of the last atom, against a lone adatom, in eV", "methods_and_checks": ["Slab DFT in our DFT code, on the lowest flat and heaped clusters that a search with learned potentials and DFT found. Each semilocal method relaxed those, and any hybrid's or VASP's values are single points. A positive binding is a gain. One that breaks or much stretches a bond of the slab counts as reacted, and is used only where no other was found, or where most clusters react. A cluster is heaped if an atom sits on top of others, or stands over 1.2 Å above one and clearly further from the slab, so an upright one counts. Any other is called flat, and can be tilted, puckered or even three-dimensional. Either may be a saddle. This method missed our own marks against measurements. In r²SCAN+rVV10, dimers' binding on metals had a median error of 47% (0.09 eV; always guessing the measured median gives 34%), too strong in 6 of 14, with the right sign in 10 of 11 changes over 0.1 eV. Lone atoms' binding, nearly all on metals, had a median error of 26% (0.53 eV; always guessing the measured median gives 15%), too strong in 21 of 26, with the right sign in 48 of 62 changes over 0.1 eV. Whether the flat cluster of six is the lower gave the observed wetting in 50 of 59 pairs, and wrongly said 'wets' in 9 and 'does not wet' in 0, while guessing that metals alone are wetted gets 50. No nitride, silica or passivated face was among these. The search can miss a form's lowest cluster, and the slab, its mesh or a sheet's cell can be too small. A search of twice the effort from another seed, on 25 random pairs whose surface mostly stays intact, ended over 0.1 eV lower for 8 of 129 structures and as much higher for 1 (by at most 1.2 eV, or 11% of that one's binding against free atoms). It found 6 forms that the first hadn't, and missed 3. With a denser mesh (and a metal one layer thicker) or a wider sheet, the binding per atom of 12 clusters of four against free atoms moved by at most 0.09 eV (2%). Heaped less flat moved by at most 0.11 eV (10% of its mean size), but for one case whose new search missed the lowest heap, by 2.0 eV."], "members": [{"member": "2 atoms", "r²SCAN+rVV10": 2.09, "RPBE": 2.03, "PBEsol": 1.88}, {"member": "3 atoms", "r²SCAN+rVV10": 2.65, "RPBE": 2.71, "PBEsol": 2.47}, {"member": "4 atoms", "note": "Its flat form's atoms differ in height by 1.0 Å, so that form isn't a level layer.", "r²SCAN+rVV10": 2.34, "RPBE": 2.88, "PBEsol": 2.14}, {"member": "5 atoms", "note": "Its flat form's atoms differ in height by 0.9 Å, so that form isn't a level layer.", "r²SCAN+rVV10": 1.96, "RPBE": 1.59, "PBEsol": 1.91}, {"member": "6 atoms", "note": "Its flat form's atoms differ in height by 1.0 Å, so that form isn't a level layer.", "r²SCAN+rVV10": 1.74, "RPBE": 1.31, "PBEsol": 1.62}], "agreement": {"margin": 0.05, "all methods": {"on_each_member's_sign": {"agree": 5, "disagree": 0}, "on_each_pair's_order": {"agree": 8, "disagree": 1, "too_close_to_tell": 1}}, "RPBE against r²SCAN+rVV10": {"on_each_member's_sign": {"agree": 5, "disagree": 0}, "on_each_pair's_order": {"agree": 9, "disagree": 1}, "mean_difference": -0.052, "mean_absolute_difference_as_percent_of_the_mean_size": 13.5, "mean_absolute_difference_in_changes_between_members_as_percent_of_their_mean_size": 107.7}, "PBEsol against r²SCAN+rVV10": {"on_each_member's_sign": {"agree": 5, "disagree": 0}, "on_each_pair's_order": {"agree": 9, "disagree": 0, "too_close_to_tell": 1}, "mean_difference": -0.152, "mean_absolute_difference_as_percent_of_the_mean_size": 7.1, "mean_absolute_difference_in_changes_between_members_as_percent_of_their_mean_size": 18.2}}}, {"quantity": "heaped less flat, for the whole cluster (positive if flat is lower), in eV", "methods_and_checks": ["Slab DFT in our DFT code, on the lowest flat and heaped clusters that a search with learned potentials and DFT found. Each semilocal method relaxed those, and any hybrid's or VASP's values are single points. A positive binding is a gain. One that breaks or much stretches a bond of the slab counts as reacted, and is used only where no other was found, or where most clusters react. A cluster is heaped if an atom sits on top of others, or stands over 1.2 Å above one and clearly further from the slab, so an upright one counts. Any other is called flat, and can be tilted, puckered or even three-dimensional. Either may be a saddle. This method missed our own marks against measurements. In r²SCAN+rVV10, dimers' binding on metals had a median error of 47% (0.09 eV; always guessing the measured median gives 34%), too strong in 6 of 14, with the right sign in 10 of 11 changes over 0.1 eV. Lone atoms' binding, nearly all on metals, had a median error of 26% (0.53 eV; always guessing the measured median gives 15%), too strong in 21 of 26, with the right sign in 48 of 62 changes over 0.1 eV. Whether the flat cluster of six is the lower gave the observed wetting in 50 of 59 pairs, and wrongly said 'wets' in 9 and 'does not wet' in 0, while guessing that metals alone are wetted gets 50. No nitride, silica or passivated face was among these. The search can miss a form's lowest cluster, and the slab, its mesh or a sheet's cell can be too small. A search of twice the effort from another seed, on 25 random pairs whose surface mostly stays intact, ended over 0.1 eV lower for 8 of 129 structures and as much higher for 1 (by at most 1.2 eV, or 11% of that one's binding against free atoms). It found 6 forms that the first hadn't, and missed 3. With a denser mesh (and a metal one layer thicker) or a wider sheet, the binding per atom of 12 clusters of four against free atoms moved by at most 0.09 eV (2%). Heaped less flat moved by at most 0.11 eV (10% of its mean size), but for one case whose new search missed the lowest heap, by 2.0 eV."], "members": [{"member": "3 atoms", "r²SCAN+rVV10": 1.22, "RPBE": 1.26, "PBEsol": 1.2}, {"member": "4 atoms", "note": "Its flat form's atoms differ in height by 1.0 Å, so that form isn't a level layer.", "r²SCAN+rVV10": -1.0, "RPBE": -1.56, "PBEsol": -0.87}, {"member": "5 atoms", "note": "Its flat form's atoms differ in height by 0.9 Å, so that form isn't a level layer.", "r²SCAN+rVV10": -1.67, "PBEsol": -1.69}, {"member": "6 atoms", "note": "Its flat form's atoms differ in height by 1.0 Å, so that form isn't a level layer.", "r²SCAN+rVV10": -1.88, "PBEsol": -1.84}], "agreement": {"margin": 0.05, "all methods": {"on_each_member's_sign": {"agree": 4, "disagree": 0}, "on_each_pair's_order": {"agree": 6, "disagree": 0}}, "PBEsol against r²SCAN+rVV10": {"on_each_member's_sign": {"agree": 4, "disagree": 0}, "on_each_pair's_order": {"agree": 6, "disagree": 0}, "mean_difference": 0.0325, "mean_absolute_difference_as_percent_of_the_mean_size": 3.6, "mean_absolute_difference_in_changes_between_members_as_percent_of_their_mean_size": 5.1}, "RPBE against r²SCAN+rVV10": {"on_each_member's_sign": {"agree": 2, "disagree": 0}, "on_each_pair's_order": {"agree": 1, "disagree": 0}, "mean_difference": -0.26, "mean_absolute_difference_as_percent_of_the_mean_size": 27.0, "mean_absolute_difference_in_changes_between_members_as_percent_of_their_mean_size": 27.0}}}]}